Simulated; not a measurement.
{"series": "Paramagnetic pairs with P on a site of Si in β-Si₃N₄, at the charge +1", "what_changes": "its partner (a small v is a vacancy)", "about": "These values are gathered from the members' own records, and the series may have further members that aren't given here. A pair of members is compared in the methods that have both. The methods disagree on it if two put it in opposite orders, each by more than any stated margin, and it's otherwise too close to tell if one is within that margin. Signs are counted likewise. A percentage is null where the mean size is within the margin. Agreement between methods doesn't show that they're right.", "quantities": [{"quantity": "the principal hyperfine coupling of ¹⁴N, for the shell and along the axis where it's largest in HSE06, in MHz", "methods_and_checks": ["These are calculated by DFT in VASP, in HSE06, a dielectric-dependent PBE0, r²SCAN and PBEsol, all at HSE06's static structure, with no spin–orbit coupling. Even in the hybrids, a small isotropic part can be off by tens of per cent or more for that reason, as each record's tests on radicals show. Each cell has one k-point. For the same spin density a coupling goes as 1/S. Against measured couplings, HSE06's median error in size was 7% for nuclei other than transition-metal guests' own, which passed our check, and 39% for those, which missed it: d³ and d⁵ ions were too small, and the d⁷ and d⁸ ions of Co, Ni and Cu too large."], "members": [{"member": "B_Si, S = 1/2", "HSE06": 104.0, "DD-PBE0": 104.0, "r²SCAN": 116.0, "PBEsol": 65.9}, {"member": "C_N, S = 1/2", "note": "on site 1 of N's 2 kinds (3 Si at a mean 1.73 Å in the crystal)", "HSE06": 15.5, "DD-PBE0": 15.4, "r²SCAN": 17.7, "PBEsol": 15.3}, {"member": "H_i, S = 1/2", "note": "never the lowest charge", "HSE06": 11.3, "DD-PBE0": 11.3, "r²SCAN": 13.5, "PBEsol": 10.7}, {"member": "Mg_Si, S = 1", "HSE06": 47.7, "DD-PBE0": 47.7, "r²SCAN": 55.2, "PBEsol": 32.2}, {"member": "O_N, S = 1/2", "note": "on site 1 of N's 2 kinds (3 Si at a mean 1.73 Å in the crystal); never the lowest charge", "HSE06": 28.2, "DD-PBE0": 28.1, "r²SCAN": 31.3, "PBEsol": 27.0}, {"member": "P_Si, S = 1/2", "note": "never the lowest charge", "HSE06": 147.0, "DD-PBE0": 148.0, "r²SCAN": 150.0, "PBEsol": 133.0}, {"member": "v_N, S = 1/2", "note": "on site 2 of N's 2 kinds (3 Si at a mean 1.74 Å in the crystal); never the lowest charge", "HSE06": 20.5, "DD-PBE0": 20.5, "r²SCAN": 22.5, "PBEsol": 18.6}], "agreement": {"margin": 1.0, "all methods": {"on_each_member's_sign": {"agree": 7, "disagree": 0}, "on_each_pair's_order": {"agree": 21, "disagree": 0}}, "DD-PBE0 against HSE06": {"on_each_member's_sign": {"agree": 7, "disagree": 0}, "on_each_pair's_order": {"agree": 21, "disagree": 0}, "mean_difference": 0.114, "mean_absolute_difference_as_percent_of_the_mean_size": 0.3, "mean_absolute_difference_in_changes_between_members_as_percent_of_their_mean_size": 0.6}, "r²SCAN against HSE06": {"on_each_member's_sign": {"agree": 7, "disagree": 0}, "on_each_pair's_order": {"agree": 21, "disagree": 0}, "mean_difference": 4.57, "mean_absolute_difference_as_percent_of_the_mean_size": 8.6, "mean_absolute_difference_in_changes_between_members_as_percent_of_their_mean_size": 6.8}, "PBEsol against HSE06": {"on_each_member's_sign": {"agree": 7, "disagree": 0}, "on_each_pair's_order": {"agree": 21, "disagree": 0}, "mean_difference": -10.2, "mean_absolute_difference_as_percent_of_the_mean_size": 19.1, "mean_absolute_difference_in_changes_between_members_as_percent_of_their_mean_size": 25.6}}}, {"quantity": "the principal hyperfine coupling of ²⁹Si, for the shell and along the axis where it's largest in HSE06, in MHz", "methods_and_checks": ["These are calculated by DFT in VASP, in HSE06, a dielectric-dependent PBE0, r²SCAN and PBEsol, all at HSE06's static structure, with no spin–orbit coupling. Even in the hybrids, a small isotropic part can be off by tens of per cent or more for that reason, as each record's tests on radicals show. Each cell has one k-point. For the same spin density a coupling goes as 1/S. Against measured couplings, HSE06's median error in size was 7% for nuclei other than transition-metal guests' own, which passed our check, and 39% for those, which missed it: d³ and d⁵ ions were too small, and the d⁷ and d⁸ ions of Co, Ni and Cu too large."], "members": [{"member": "B_Si, S = 1/2", "HSE06": 27.2, "DD-PBE0": 27.2, "r²SCAN": 26.0, "PBEsol": 18.7}, {"member": "C_N, S = 1/2", "note": "on site 1 of N's 2 kinds (3 Si at a mean 1.73 Å in the crystal)", "HSE06": 35.3, "DD-PBE0": 35.3, "r²SCAN": 35.5, "PBEsol": 27.0}, {"member": "H_i, S = 1/2", "note": "never the lowest charge", "HSE06": -3.73, "DD-PBE0": -3.76, "r²SCAN": -4.29, "PBEsol": -3.76}, {"member": "Mg_Si, S = 1", "HSE06": 16.0, "DD-PBE0": 16.0, "r²SCAN": 13.5, "PBEsol": 9.35}, {"member": "O_N, S = 1/2", "note": "on site 1 of N's 2 kinds (3 Si at a mean 1.73 Å in the crystal); never the lowest charge", "HSE06": -8.3, "DD-PBE0": -8.28, "r²SCAN": -8.83, "PBEsol": -10.6}, {"member": "P_Si, S = 1/2", "note": "never the lowest charge", "HSE06": -83.7, "DD-PBE0": -83.7, "r²SCAN": -88.7, "PBEsol": -89.1}, {"member": "v_N, S = 1/2", "note": "on site 2 of N's 2 kinds (3 Si at a mean 1.74 Å in the crystal); never the lowest charge", "HSE06": -279.0, "DD-PBE0": -280.0, "r²SCAN": -297.0, "PBEsol": -267.0}], "agreement": {"margin": 1.0, "all methods": {"on_each_member's_sign": {"agree": 7, "disagree": 0}, "on_each_pair's_order": {"agree": 21, "disagree": 0}}, "DD-PBE0 against HSE06": {"on_each_member's_sign": {"agree": 7, "disagree": 0}, "on_each_pair's_order": {"agree": 21, "disagree": 0}, "mean_difference": -0.144, "mean_absolute_difference_as_percent_of_the_mean_size": 0.2, "mean_absolute_difference_in_changes_between_members_as_percent_of_their_mean_size": 0.3}, "r²SCAN against HSE06": {"on_each_member's_sign": {"agree": 7, "disagree": 0}, "on_each_pair's_order": {"agree": 21, "disagree": 0}, "mean_difference": -3.94, "mean_absolute_difference_as_percent_of_the_mean_size": 6.2, "mean_absolute_difference_in_changes_between_members_as_percent_of_their_mean_size": 5.5}, "PBEsol against HSE06": {"on_each_member's_sign": {"agree": 7, "disagree": 0}, "on_each_pair's_order": {"agree": 21, "disagree": 0}, "mean_difference": -2.74, "mean_absolute_difference_as_percent_of_the_mean_size": 9.5, "mean_absolute_difference_in_changes_between_members_as_percent_of_their_mean_size": 6.9}}}]}